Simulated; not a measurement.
{"formula": "Fr2Pb2Ge2O7", "space_group": "P-3m1", "property": "Bader charges", "method": {"name": "r²SCAN, with Bader's analysis of the density", "program": "our DFT code", "known_error": "In our tests on over 100 crystals, our DFT code's and VASP's mean charges of an element differed by 0.01 e in the median, and by about 0.3 e at most, in perchlorates, where our DFT code's match a calculation with all the electrons."}, "notes": ["Sites are numbered by element in the order of the structure's list, and are given only where an element's atoms differ by 0.05 e or more.", "A Bader charge is not an oxidation state: in a salt it's usually smaller, and in an alloy it also counts how the atoms share the space.", "Our own script averages the atoms' charges, and gives any maximum of the density on a bond between two like atoms of a non-metal or metalloid to those atoms.", "The values leave out spin–orbit coupling.", "The remaining notes are on the crystal's structure and ground state.", "Nearly all the compounds of Fr from which the hull is built are copies of like elements' compounds, so a missing competing phase is likelier than usual.", "The gap in r²SCAN is typically 20 to 30% too narrow, by our tests."], "structure": {"cell": {"a": 5.959, "c": 8.832}, "sites": [["Fr", "2d", "1/3", "2/3", 0.4032], ["Pb", "2d", "1/3", "2/3", 0.8852], ["Ge", "2c", 0, 0, 0.2007], ["O", "1a", 0, 0, 0], ["O", "6i", 0.1609, 0.8391, 0.7364]], "relaxed_in": "r²SCAN", "starting_structure": "a guess, made by putting other elements into another crystal's structure, with its cell estimated from like compounds, by learned potentials and a fit to DFT's volumes"}, "values": {"mean_charges_e": {"Fr": 0.88, "Pb": 1.26, "Ge": 2.45, "O": -1.31}, "charges_of_unlike_sites_e": {"O1": -1.4, "O2": -1.3}, "mean_basin_volumes_Å3": {"Fr": 37.3, "Pb": 29.2, "Ge": 8.3, "O": 17.2}}, "ground_state": {"method": "r²SCAN", "program": "our DFT code", "energy_above_hull_meV_per_atom": 0, "magnetic_order": "none"}, "run_times": {"this_property": ["Our DFT code, r²SCAN single point with Bader charges (13 atoms, 240 k-points): 40 s on 4 vCPUs (Intel Xeon)."]}}